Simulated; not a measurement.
{"series": "Paramagnetic pairs with Ti on a site of Si in 4H-SiC, at the charge +1", "what_changes": "its partner (a small v is a vacancy)", "about": "These values are gathered from the members' own records, and the series may have further members that aren't given here. A pair of members is compared in the methods that have both. The methods disagree on it if two put it in opposite orders, each by more than any stated margin, and it's otherwise too close to tell if one is within that margin. Signs are counted likewise. A percentage is null where the mean size is within the margin. Agreement between methods doesn't show that they're right.", "quantities": [{"quantity": "the principal hyperfine coupling of ¹³C, for the shell and along the axis where it's largest in HSE06, in MHz", "methods_and_checks": ["These are calculated by DFT in VASP, in HSE06, a dielectric-dependent PBE0, r²SCAN and PBEsol, all at HSE06's static structure, with no spin–orbit coupling. Even in the hybrids, a small isotropic part can be off by tens of per cent or more for that reason, as each record's tests on radicals show. Each cell has one k-point. For the same spin density a coupling goes as 1/S. Against measured couplings, HSE06's median error in size was 7% for nuclei other than transition-metal guests' own, which passed our check, and 39% for those, which missed it: d³ and d⁵ ions were too small, and the d⁷ and d⁸ ions of Co, Ni and Cu too large."], "members": [{"member": "C_i, S = 1/2", "note": "on the quasi-cubic site of Si; the PAW file's error in its metal's a is large; never the lowest charge", "HSE06": 87.6, "DD-PBE0": 81.0, "r²SCAN": 109.0, "PBEsol": 67.2}, {"member": "Cl_C, S = 1", "note": "on the quasi-cubic site of C and the quasi-cubic site of Si; another state is close; the PAW file's error in its metal's a is large", "HSE06": 19.3, "DD-PBE0": 19.6, "r²SCAN": 19.5, "PBEsol": 20.0}, {"member": "O_C, S = 1/2", "note": "on the hexagonal site of C and the quasi-cubic site of Si; the PAW file's error in its metal's a is large", "HSE06": -18.2, "DD-PBE0": -17.4, "r²SCAN": -16.0, "PBEsol": -15.1}, {"member": "O_i, S = 1/2", "note": "on the quasi-cubic site of Si; the PAW file's error in its metal's a is large", "HSE06": 171.0, "DD-PBE0": 157.0, "r²SCAN": 220.0, "PBEsol": 116.0}, {"member": "S_C, S = 1/2", "note": "on the quasi-cubic site of C and the quasi-cubic site of Si; the PAW file's error in its metal's a is large; perhaps not the lowest state. In PBEsol this coupling differs between the one k-point and a mesh by 15% of the larger.", "HSE06": 14.4, "DD-PBE0": 16.7, "r²SCAN": 19.2, "PBEsol": 23.3}, {"member": "Si_C, S = 1/2", "note": "on the quasi-cubic site of C and the quasi-cubic site of Si; the PAW file's error in its metal's a is large", "HSE06": 15.1, "DD-PBE0": 15.2, "r²SCAN": 20.2, "PBEsol": 14.7}, {"member": "v_C, S = 1/2", "note": "on the hexagonal site of C and the quasi-cubic site of Si; the PAW file's error in its metal's a is large", "HSE06": 50.1, "DD-PBE0": 47.4, "r²SCAN": 56.0, "PBEsol": 41.0}], "agreement": {"margin": 1.0, "all methods": {"on_each_member's_sign": {"agree": 7, "disagree": 0}, "on_each_pair's_order": {"agree": 18, "disagree": 1, "too_close_to_tell": 2}}, "DD-PBE0 against HSE06": {"on_each_member's_sign": {"agree": 7, "disagree": 0}, "on_each_pair's_order": {"agree": 20, "disagree": 0, "too_close_to_tell": 1}, "mean_difference": -2.83, "mean_absolute_difference_as_percent_of_the_mean_size": 7.1, "mean_absolute_difference_in_changes_between_members_as_percent_of_their_mean_size": 8.9}, "r²SCAN against HSE06": {"on_each_member's_sign": {"agree": 7, "disagree": 0}, "on_each_pair's_order": {"agree": 18, "disagree": 0, "too_close_to_tell": 3}, "mean_difference": 12.7, "mean_absolute_difference_as_percent_of_the_mean_size": 23.6, "mean_absolute_difference_in_changes_between_members_as_percent_of_their_mean_size": 24.8}, "PBEsol against HSE06": {"on_each_member's_sign": {"agree": 7, "disagree": 0}, "on_each_pair's_order": {"agree": 19, "disagree": 1, "too_close_to_tell": 1}, "mean_difference": -10.3, "mean_absolute_difference_as_percent_of_the_mean_size": 26.0, "mean_absolute_difference_in_changes_between_members_as_percent_of_their_mean_size": 33.2}}}, {"quantity": "the principal hyperfine coupling of ²⁹Si, for the shell and along the axis where it's largest in HSE06, in MHz", "methods_and_checks": ["These are calculated by DFT in VASP, in HSE06, a dielectric-dependent PBE0, r²SCAN and PBEsol, all at HSE06's static structure, with no spin–orbit coupling. Even in the hybrids, a small isotropic part can be off by tens of per cent or more for that reason, as each record's tests on radicals show. Each cell has one k-point. For the same spin density a coupling goes as 1/S. Against measured couplings, HSE06's median error in size was 7% for nuclei other than transition-metal guests' own, which passed our check, and 39% for those, which missed it: d³ and d⁵ ions were too small, and the d⁷ and d⁸ ions of Co, Ni and Cu too large."], "members": [{"member": "C_i, S = 1/2", "note": "on the quasi-cubic site of Si; the PAW file's error in its metal's a is large; never the lowest charge", "HSE06": -78.8, "DD-PBE0": -76.9, "r²SCAN": -85.2, "PBEsol": -73.2}, {"member": "Cl_C, S = 1", "note": "on the quasi-cubic site of C and the quasi-cubic site of Si; another state is close; the PAW file's error in its metal's a is large", "HSE06": -118.0, "DD-PBE0": -109.0, "r²SCAN": -131.0, "PBEsol": -91.2}, {"member": "O_C, S = 1/2", "note": "on the hexagonal site of C and the quasi-cubic site of Si; the PAW file's error in its metal's a is large", "HSE06": -43.8, "DD-PBE0": -46.8, "r²SCAN": -50.3, "PBEsol": -48.8}, {"member": "O_i, S = 1/2", "note": "on the quasi-cubic site of Si; the PAW file's error in its metal's a is large", "HSE06": -28.1, "DD-PBE0": -26.8, "r²SCAN": -30.1, "PBEsol": -22.8}, {"member": "S_C, S = 1/2", "note": "on the quasi-cubic site of C and the quasi-cubic site of Si; the PAW file's error in its metal's a is large; perhaps not the lowest state. In PBEsol this coupling differs between the one k-point and a mesh by 16% of the larger.", "HSE06": -23.9, "DD-PBE0": -25.3, "r²SCAN": -24.0, "PBEsol": -29.3}, {"member": "Si_C, S = 1/2", "note": "on the quasi-cubic site of C and the quasi-cubic site of Si; the PAW file's error in its metal's a is large", "HSE06": -229.0, "DD-PBE0": -219.0, "r²SCAN": -235.0, "PBEsol": -202.0}, {"member": "v_C, S = 1/2", "note": "on the hexagonal site of C and the quasi-cubic site of Si; the PAW file's error in its metal's a is large", "HSE06": -118.0, "DD-PBE0": -121.0, "r²SCAN": -157.0, "PBEsol": -123.0}], "agreement": {"margin": 1.0, "all methods": {"on_each_member's_sign": {"agree": 7, "disagree": 0}, "on_each_pair's_order": {"agree": 19, "disagree": 1, "too_close_to_tell": 1}}, "DD-PBE0 against HSE06": {"on_each_member's_sign": {"agree": 7, "disagree": 0}, "on_each_pair's_order": {"agree": 20, "disagree": 0, "too_close_to_tell": 1}, "mean_difference": 2.11, "mean_absolute_difference_as_percent_of_the_mean_size": 4.6, "mean_absolute_difference_in_changes_between_members_as_percent_of_their_mean_size": 7.6}, "r²SCAN against HSE06": {"on_each_member's_sign": {"agree": 7, "disagree": 0}, "on_each_pair's_order": {"agree": 20, "disagree": 0, "too_close_to_tell": 1}, "mean_difference": -10.4, "mean_absolute_difference_as_percent_of_the_mean_size": 11.4, "mean_absolute_difference_in_changes_between_members_as_percent_of_their_mean_size": 16.0}, "PBEsol against HSE06": {"on_each_member's_sign": {"agree": 7, "disagree": 0}, "on_each_pair's_order": {"agree": 19, "disagree": 1, "too_close_to_tell": 1}, "mean_difference": 7.04, "mean_absolute_difference_as_percent_of_the_mean_size": 12.5, "mean_absolute_difference_in_changes_between_members_as_percent_of_their_mean_size": 19.7}}}]}